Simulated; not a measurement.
{"material": "P4₂/mnm MoO₂(100) on I4/mmm BaO₂(110)", "family": "metals on semiconductors and insulators", "design": {"substrate": "BaO2", "film": "MoO2 P4_2/mnm", "fit": 1}, "method": "One abrupt interface between two stoichiometric slabs in vacuum, at 0 K, with the film strained to the substrate. Indices are on the axes of each space group's standard setting. Each crystal was relaxed beforehand in r²SCAN+rVV10 in VASP. The learned potential PET-MAD ranked its faces and endings, and with D3 chose the arrangement, and but for magnetic metals and some other magnets set the film's thinning and inner displacements and each slab's far face, which DFT holds as they are. r²SCAN+rVV10 in our DFT code (PAW, 480 eV, dipole correction) relaxed up to 6 Å on each side of the interface, and the same atoms of each slab alone, for up to three pairs of endings. The values are those of the pair with the highest work of separation less the cost of its two cuts, which is the potential's less what the bare slabs gain in DFT. Band edges are those of the unstrained bulk crystals in HSE06, plus any spin–orbit shift from r²SCAN in VASP, lined up by the atoms' potentials in each slab's middle, and followed to the interface along any field there.", "check_against_measurements": {"summary": "The barriers were compared with published measurements on 249 pairs, whatever face was measured and with a pair's two barriers related by its measured gap, and were 0.45 eV off for electrons and 0.53 for holes (root mean square), with the largest misses on wide gaps. Their differences between two substrates under one metal beat predicting none, though for electrons only narrowly without the gaps of over 5 eV, but those between two metals on one substrate didn't: they were 0.44 eV off against 0.38, though 70% of those measured at 0.2 eV or more had the right sign. The works were compared with those of 62 pairs, mostly from liquid drops on ceramics or glass and then raised by 28% (the median by which the solid metals' calculated surface energies exceed their liquids' measured surface tensions), and were 0.76 J/m² too high on average, most of all on nitrides, SiC and diamond, and their differences were worse than predicting none (1.04 against 0.54 J/m²). The dipole is unchecked. Where two metals' barriers were calculated to differ by 0.65 eV or more, the measured difference was typically a third of that, so a ranking of metals is the calculation's, and may not hold in real contacts. The 25 electron barriers that were calculated at 0.6 eV or less, with 1.5 eV or more for holes, were 0.5 eV too low on average. About a fifth of the library was added after this comparison: most of its magnets, ordered alloys and semimetals, every crystal of over 24 atoms, and those with Pr, Nd or a noble gas. Eleven electron barriers with those metals, seven of them Cr's, were then 0.77 eV off, or 0.43 without Cr on BN, which was 2.2 eV too low. Three more were stopped unfinished.", "properties": {"electron barrier": {"bar": "missed, with an error in a change of substrate of 0.63 eV, against a bar of 0.40 and 1.31 for predicting no change", "least_change_taken_as_resolved": "0.65 eV"}, "hole barrier": {"bar": "missed, with an error in a change of substrate of 0.80 eV, against a bar of 0.40 and 1.71 for predicting no change", "least_change_taken_as_resolved": "0.8 eV"}}, "failed": {"a barrier's change between two metals on one substrate": "an error of 0.44 eV, against a bar of 0.40 and 0.38 for predicting no change", "work of separation": "an error in a change of 1.04 J/m², against a bar of 0.45 and 0.54 for predicting no change"}}, "known_limit": "Against measurements of liquid metals on crystals with a gap, this method's works of separation did worse than predicting no change. They are those of ideal, clean faces, and can be many times the measured ones, above all on diamond, SiC and nitrides. Our DFT code often warns that a k-mesh, which is shifted off Γ, lacks the crystal's symmetry. For 107 bulk crystals with that warning, the HSE06 gaps were within 0.1 eV of VASP's. Its effect on the slabs is untested.", "warnings": ["MoO₂ is taken to have no magnetic order, and so has no spin here, whether or not r²SCAN would give it a moment.", "Nothing tests how far the two crystals would react in time, or whether this interface could be grown. Other faces, endings or oxygen contents can give very different values."], "caution": "Some of these results are doubtful; see the notes after them.", "substrate": {"formula": "BaO2", "space_group": "I4/mmm", "lattice_lengths_A": [3.79, 3.79, 6.813], "face": "(110)", "cells_in_the_ending": 1, "outer_planes_before_relaxing": "BaO₂, BaO₂ at 2.7 Å", "on_the_relaxed_bare_face": "each element's outermost atom lies at a depth of 0.0 Å for O and 0.0 Å for Ba", "hse06_gap_eV": 3.86, "r2scan_rvv10_gap_without_spin_orbit_coupling_eV": 2.68, "spin_orbit_coupling_included": true, "bare_ionisation_energy_eV": 4.48, "bare_electron_affinity_eV": 0.62}, "film": {"formula": "MoO2", "space_group": "P4_2/mnm", "lattice_lengths_A": [4.912, 4.912, 2.706], "face": "(100)", "cells_in_the_ending": 1, "outer_planes_before_relaxing": "O, Mo at 1.1 Å, O at 2.1 Å, O at 2.5 Å", "on_the_relaxed_bare_face": "each element's outermost atom lies at a depth of 0.0 Å for O and 1.3 Å for Mo", "note": "The lattice lengths are the unstrained crystal's, and the bare levels the strained film's.", "bare_work_function_eV": 6.33}, "fit": "4 cells of MoO₂(100) on 3 of BaO₂(110), with [001] along [1-10], in 54.8 Å² and 123 atoms; the film is strained by +4.0% and −0.9% in the plane and −2.8% along its normal", "values": {"electron_barrier_eV": 2.8, "hole_barrier_eV": 1.06, "work_of_separation_J_per_m2": 0.59, "shortest_distance_across_A": 2.85, "interface_dipole_eV": 2.91}, "standard_errors": {}, "definitions": {"electron_barrier_eV": "The substrate's conduction edge less the Fermi level.", "hole_barrier_eV": "The Fermi level less the substrate's valence edge.", "work_of_separation_J_per_m2": "The energy to part the interface into two relaxed slabs, with the film still strained.", "shortest_distance_across_A": "The shortest distance between an atom of the substrate and one of the film.", "interface_dipole_eV": "How far joining raises the film's levels against the substrate's, from where a common vacuum level puts them."}, "search": ["the learned potential PET-MAD, with D3's dispersion, relaxed 32 placings, and has a work of separation of 0.63 J/m² for this one", "BaO₂ ends, before relaxing and in one cell of its face, in BaO₂, BaO₂ at 2.7 Å", "MoO₂ ends, before relaxing and in one cell of its face, in O, Mo at 1.1 Å, O at 2.1 Å, O at 2.5 Å"], "other_endings": [], "bonding": "shortest distance across 2.85 Å (O–Ba, the film's atom first); contacts within 1.17 times their covalent radii and 0.7 Å of both atoms' shortest: O–Ba 7.3 per nm² at 2.85–2.97 Å", "structure": {"cell_A": [[3.315, 4.213, 0.0], [-9.689, 4.213, 0.0], [0.0, 0.0, 44.8]], "symbols": "Ba O O Ba O O Ba O O Ba O O Ba O O Ba O O Ba O O Ba O O Ba O O Ba O O Ba O O Ba O O Ba O O Ba O O Ba O O Ba O O Ba O O Ba O O Ba O O Ba O O Ba O O O Mo O O Mo O O Mo O O Mo O O Mo O O Mo O O Mo O O Mo O O Mo O O Mo O O Mo O O Mo O O Mo O O Mo O O Mo O O Mo O O Mo O O Mo O O Mo O O Mo O", "substrate_atoms": 63, "positions_from_the_learned_potential_A": [[-6.37, 8.42, 7.01], [-3.11, 5.86, 7.01], [-4.28, 6.77, 7.02], [-3.7, 6.32, 9.65], [-5.79, 7.97, 9.62], [-1.6, 4.67, 9.62], [-5.35, 4.21, 12.33], [-3.11, 5.86, 12.33], [-4.28, 6.78, 12.33], [-3.7, 6.32, 15.01], [-5.79, 7.96, 15.01], [-1.61, 4.67, 15.01], [-5.35, 4.21, 17.69], [-3.11, 5.86, 17.69], [-4.28, 6.78, 17.69], [-3.7, 6.32, 20.41], [-5.8, 7.97, 20.37], [-1.6, 4.67, 20.38], [-5.35, 4.2, 23.15], [-3.12, 5.88, 22.97], [-4.27, 6.77, 23.01], [-1.02, 4.21, 7.01], [-7.45, 5.86, 7.01], [1.08, 2.56, 7.02], [-8.03, 6.32, 9.65], [-0.44, 3.75, 9.62], [-5.94, 4.67, 9.62], [0.0, 0.0, 12.33], [-7.45, 5.86, 12.33], [1.07, 2.57, 12.33], [-8.03, 6.32, 15.01], [-0.43, 3.75, 15.01], [-5.94, 4.67, 15.01], [0.0, 0.0, 17.69], [-7.45, 5.86, 17.69], [1.07, 2.57, 17.69], [1.64, 2.11, 20.42], [-0.45, 3.76, 20.39], [-5.93, 4.67, 20.42], [-6.37, 8.41, 23.19], [-7.45, 5.87, 22.91], [1.09, 2.55, 23.01], [-5.35, 4.21, 7.01], [-2.09, 1.65, 7.01], [-3.26, 2.56, 7.02], [-2.68, 2.1, 9.65], [-4.77, 3.75, 9.62], [-0.58, 0.46, 9.62], [-1.02, 4.21, 12.33], [-2.09, 1.65, 12.33], [-3.26, 2.57, 12.33], [-2.68, 2.11, 15.01], [-4.77, 3.75, 15.01], [-0.59, 0.46, 15.01], [-1.02, 4.21, 17.69], [-2.09, 1.65, 17.69], [-3.26, 2.57, 17.69], [-2.66, 2.09, 20.41], [-4.78, 3.76, 20.4], [-0.58, 0.45, 20.38], [-1.06, 4.24, 23.18], [-2.12, 1.67, 23.04], [-3.26, 2.57, 22.9], [-6.35, 6.8, 37.79], [-5.6, 7.92, 36.44], [-3.32, 4.42, 35.55], [-4.44, 7.01, 35.31], [-4.46, 5.32, 34.09], [-2.78, 5.7, 33.06], [-5.62, 6.23, 32.87], [-5.62, 7.94, 31.75], [-3.29, 4.36, 30.64], [-4.41, 6.99, 30.39], [-4.51, 5.21, 29.4], [-2.82, 5.75, 28.25], [-5.63, 6.21, 27.94], [-5.66, 8.03, 27.12], [-2.65, 3.91, 25.74], [-2.34, 3.65, 37.79], [-1.58, 4.76, 36.44], [0.7, 1.26, 35.55], [-0.42, 3.85, 35.31], [-0.45, 2.16, 34.09], [1.24, 2.54, 33.06], [-1.6, 3.07, 32.87], [-1.61, 4.78, 31.75], [0.75, 1.24, 30.64], [-0.47, 3.89, 30.47], [-0.36, 2.24, 29.41], [1.22, 2.53, 28.17], [-1.59, 3.08, 27.94], [-1.65, 4.88, 27.1], [-8.26, 4.81, 25.62], [-8.01, 4.7, 37.79], [-7.26, 5.81, 36.44], [-4.98, 2.31, 35.55], [-6.1, 4.9, 35.31], [-6.12, 3.21, 34.09], [-4.44, 3.59, 33.06], [-7.28, 4.12, 32.87], [-7.28, 5.84, 31.75], [-4.91, 2.29, 30.64], [-6.14, 4.94, 30.47], [-6.01, 3.28, 29.42], [-4.43, 3.58, 28.17], [-7.19, 4.05, 27.93], [-7.37, 5.79, 27.03], [-0.92, 5.88, 25.61], [-0.68, 5.75, 37.79], [-3.24, 2.65, 36.44], [2.35, 3.37, 35.55], [-2.08, 1.74, 35.31], [1.21, 4.27, 34.09], [-0.42, 0.43, 33.06], [0.05, 5.18, 32.87], [-3.27, 2.68, 31.75], [2.4, 3.32, 30.64], [-2.06, 1.72, 30.39], [1.17, 4.14, 29.42], [-0.45, 0.48, 28.26], [0.12, 5.09, 27.93], [-3.33, 2.62, 27.04], [-6.7, 7.11, 25.76]], "relaxed_positions_A": [[-6.37, 8.42, 7.01], [-3.11, 5.86, 7.01], [-4.28, 6.77, 7.02], [-3.7, 6.32, 9.65], [-5.79, 7.97, 9.62], [-1.6, 4.67, 9.62], [-5.35, 4.21, 12.33], [-3.11, 5.86, 12.33], [-4.28, 6.78, 12.33], [-3.7, 6.32, 15.01], [-5.79, 7.96, 15.01], [-1.61, 4.67, 15.01], [-5.35, 4.21, 17.69], [-3.11, 5.86, 17.69], [-4.28, 6.78, 17.69], [-3.7, 6.33, 20.4], [-5.79, 7.97, 20.39], [-1.6, 4.67, 20.4], [-5.33, 4.2, 23.14], [-3.11, 5.88, 22.96], [-4.26, 6.78, 23.03], [-1.02, 4.21, 7.01], [-7.45, 5.86, 7.01], [1.08, 2.56, 7.02], [-8.03, 6.32, 9.65], [-0.44, 3.75, 9.62], [-5.94, 4.67, 9.62], [0.0, 0.0, 12.33], [-7.45, 5.86, 12.33], [1.07, 2.57, 12.33], [-8.03, 6.32, 15.01], [-0.43, 3.75, 15.01], [-5.94, 4.67, 15.01], [0.0, 0.0, 17.69], [-7.45, 5.86, 17.69], [1.07, 2.57, 17.69], [1.65, 2.12, 20.39], [-0.44, 3.76, 20.42], [-5.93, 4.67, 20.45], [-6.35, 8.42, 23.17], [-7.45, 5.88, 22.91], [1.11, 2.56, 23.02], [-5.35, 4.21, 7.01], [-2.09, 1.65, 7.01], [-3.26, 2.56, 7.02], [-2.68, 2.1, 9.65], [-4.77, 3.75, 9.62], [-0.58, 0.46, 9.62], [-1.02, 4.21, 12.33], [-2.09, 1.65, 12.33], [-3.26, 2.57, 12.33], [-2.68, 2.11, 15.01], [-4.77, 3.75, 15.01], [-0.59, 0.46, 15.01], [-1.02, 4.21, 17.69], [-2.09, 1.65, 17.69], [-3.26, 2.57, 17.69], [-2.65, 2.09, 20.39], [-4.77, 3.76, 20.43], [-0.57, 0.46, 20.4], [-1.05, 4.25, 23.17], [-2.11, 1.68, 23.08], [-3.24, 2.57, 22.89], [-6.39, 6.79, 37.74], [-5.63, 7.9, 36.38], [-3.36, 4.4, 35.49], [-4.48, 6.99, 35.25], [-4.5, 5.3, 34.04], [-2.82, 5.68, 33.01], [-5.66, 6.21, 32.81], [-5.66, 7.93, 31.69], [-3.34, 4.36, 30.6], [-4.46, 6.98, 30.31], [-4.54, 5.18, 29.34], [-2.88, 5.73, 28.18], [-5.57, 6.13, 27.82], [-5.7, 7.96, 27.08], [-2.6, 3.86, 25.63], [-2.37, 3.63, 37.74], [-1.62, 4.74, 36.38], [0.66, 1.24, 35.49], [-0.46, 3.83, 35.25], [-0.48, 2.14, 34.04], [1.2, 2.52, 33.01], [-1.64, 3.05, 32.81], [-1.65, 4.77, 31.69], [0.7, 1.23, 30.61], [-0.52, 3.88, 30.4], [-0.37, 2.22, 29.35], [1.22, 2.51, 28.11], [-1.53, 3.01, 27.83], [-1.71, 4.81, 27.05], [-8.34, 4.86, 25.64], [-8.04, 4.68, 37.74], [-7.29, 5.8, 36.38], [-5.01, 2.3, 35.49], [-6.13, 4.88, 35.25], [-6.15, 3.2, 34.04], [-4.47, 3.58, 33.01], [-7.31, 4.11, 32.81], [-7.32, 5.82, 31.69], [-4.96, 2.29, 30.6], [-6.19, 4.93, 30.39], [-6.04, 3.27, 29.34], [-4.44, 3.56, 28.1], [-7.21, 4.05, 27.82], [-7.34, 5.83, 26.99], [-0.99, 5.91, 25.63], [-0.71, 5.74, 37.74], [-3.28, 2.64, 36.38], [2.32, 3.35, 35.49], [-2.12, 1.73, 35.25], [1.18, 4.25, 34.04], [-0.46, 0.42, 33.01], [0.02, 5.16, 32.81], [-3.3, 2.66, 31.69], [2.34, 3.32, 30.61], [-2.1, 1.72, 30.31], [1.13, 4.13, 29.35], [-0.51, 0.46, 28.19], [0.08, 5.06, 27.83], [-3.29, 2.65, 26.99], [-6.64, 7.04, 25.64]], "largest_force_eV_per_A": 0.055}, "notes_on_the_results": {"warnings": ["The slab of BaO₂ carries a field, by which its levels are put 0.19 eV higher at the interface than in its middle. The values are less sure for that."]}, "run_times": ["structure search with the learned potential PET-MAD and D3 (123 atoms): 249 s on 16 vCPUs (AMD EPYC).", "r²SCAN+rVV10 potentials and edges of a bulk crystal in our DFT code (3 atoms): 4 s on 16 vCPUs (Intel Xeon).", "HSE06 band edges of a bulk crystal in our DFT code (3 atoms): 8 s on 16 vCPUs (AMD EPYC).", "r²SCAN+rVV10 relaxation of a slab in our DFT code, 3 runs (60 to 123 atoms): 77 to 742 s each on 16 vCPUs (Intel Xeon).", "r²SCAN+rVV10 single point of a slab in our DFT code, 3 runs (60 to 123 atoms): 60 to 485 s each on 16 vCPUs (Intel Xeon)."]}